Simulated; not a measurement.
{"material": "amorphous Si₇₈Al₂₂ oxynitride with 37% N", "family": "silicate, aluminate and oxynitride glasses", "design": {"Al": 22, "Mg": 0, "Sr": 0, "La": 0, "Y": 0, "Sc": 0, "Ta": 0, "Ti": 0, "nitrogen": 37}, "nominal_atomic_percent": {"Si": 30.06, "Al": 8.48, "O": 38.72, "N": 22.74}, "method": "One small cell of this glass, which a learned potential quenched from the melt. r²SCAN in the DFT code relaxed the atoms without spin, in a cell whose volume the potential had set, and HSE06 was run on the result. A gap lies between a cell's highest filled and lowest empty levels at Γ, so tail and defect states count. The formation energy is from the elements' crystals and O₂ and N₂ molecules, with no correction. The quench is many orders of magnitude faster than any real melt's, and the glass has no hydrogen or pores, so a deposited film may be denser or lighter. This composition may crystallise, unmix or lose nitrogen when it is really melted.", "check_against_measurements": "None of these values has been checked against measurements.", "atoms_in_the_cell": {"Al": 7, "N": 19, "O": 32, "Si": 25}, "shows_crystalline_order": false, "formation_energy_ev_per_atom": -2.174, "r2scan_gap_ev": 4.078, "hse06_gap_ev": 5.005, "relaxation": {"converged": true, "steps": 6, "energy_change_ev": -0.106, "largest_force_left_ev_per_angstrom": 0.051}, "structure_from_the_learned_potential": {"cubic_cell_side_angstrom": 10.118, "positions_angstrom": {"Al": [[6.771, 2.377, 9.959], [4.937, 5.764, 2.962], [8.066, 0.176, 4.561], [3.551, 1.275, 5.906], [0.775, 0.696, 5.556], [4.573, 2.422, 2.468], [5.616, 8.234, 7.806]], "N": [[2.01, 7.454, 5.675], [6.007, 2.03, 8.326], [1.286, 3.906, 3.209], [1.248, 8.497, 8.181], [5.097, 0.305, 5.954], [7.666, 6.691, 0.875], [2.182, 9.026, 3.19], [6.679, 9.635, 8.094], [6.582, 4.829, 2.731], [3.065, 6.204, 3.284], [1.832, 4.528, 0.922], [5.021, 9.964, 2.996], [0.927, 5.878, 7.832], [7.704, 1.32, 6.035], [1.271, 3.225, 8.652], [9.285, 5.102, 1.776], [1.228, 4.429, 5.918], [6.806, 9.303, 0.836], [3.528, 9.346, 0.603]], "O": [[3.797, 8.492, 7.913], [3.749, 2.618, 6.928], [9.796, 7.749, 2.632], [3.538, 5.681, 6.751], [9.92, 9.843, 4.35], [9.125, 3.597, 7.244], [9.899, 2.354, 5.063], [7.253, 3.962, 0.216], [0.619, 0.762, 9.533], [10.063, 0.42, 7.036], [5.857, 1.761, 1.293], [5.281, 7.178, 2.015], [9.005, 9.049, 9.131], [3.157, 1.436, 2.205], [6.945, 8.964, 4.697], [7.688, 3.862, 5.076], [5.334, 7.568, 9.558], [5.455, 2.658, 3.989], [5.647, 4.433, 7.352], [5.911, 6.949, 6.749], [2.36, 10.039, 6.199], [7.664, 0.759, 2.954], [4.05, 4.136, 2.322], [4.33, 8.107, 4.687], [9.887, 2.57, 1.27], [10.114, 0.036, 1.767], [3.974, 3.692, 9.344], [8.194, 1.158, 10.064], [2.11, 1.908, 4.96], [2.747, 6.849, 9.635], [5.352, 5.188, 4.825], [0.22, 7.097, 0.187]], "Si": [[6.38, 3.978, 4.149], [7.584, 4.993, 1.398], [2.383, 3.833, 9.618], [8.518, 2.783, 5.967], [3.716, 8.157, 9.677], [7.596, 9.736, 9.489], [1.207, 7.015, 9.056], [1.177, 3.258, 4.732], [0.388, 3.967, 1.74], [0.464, 9.154, 2.947], [6.379, 0.86, 7.048], [0.171, 9.782, 8.415], [4.815, 3.176, 7.974], [3.413, 9.927, 2.145], [5.378, 9.365, 4.601], [6.285, 7.665, 0.885], [6.39, 0.329, 2.071], [9.786, 1.12, 0.642], [0.525, 4.186, 7.549], [1.96, 5.885, 6.402], [2.848, 7.665, 4.116], [9.318, 6.774, 1.39], [5.118, 5.616, 6.418], [2.394, 8.595, 6.938], [2.56, 4.823, 2.487]]}}, "structure_relaxed_by_dft": {"cubic_cell_side_angstrom": 10.118, "positions_angstrom": {"Al": [[6.781, 2.385, 9.955], [4.951, 5.771, 2.982], [8.054, 0.163, 4.559], [3.536, 1.296, 5.962], [0.767, 0.686, 5.558], [4.587, 2.406, 2.493], [5.615, 8.237, 7.805]], "N": [[2.003, 7.468, 5.679], [6.007, 2.044, 8.32], [1.292, 3.887, 3.202], [1.278, 8.501, 8.218], [5.083, 0.319, 5.969], [7.66, 6.68, 0.874], [2.173, 9.033, 3.181], [6.702, 9.629, 8.093], [6.587, 4.824, 2.724], [3.062, 6.201, 3.306], [1.854, 4.526, 0.925], [5.011, 9.999, 2.995], [0.915, 5.87, 7.823], [7.688, 1.318, 6.023], [1.314, 3.233, 8.617], [9.295, 5.112, 1.783], [1.226, 4.413, 5.916], [6.812, 9.283, 0.843], [3.49, 9.334, 0.609]], "O": [[3.802, 8.512, 7.917], [3.746, 2.666, 6.938], [9.779, 7.776, 2.607], [3.513, 5.648, 6.708], [9.905, 9.83, 4.35], [9.119, 3.582, 7.247], [9.893, 2.344, 5.062], [7.299, 3.956, 0.209], [0.627, 0.758, 9.517], [10.046, 0.379, 7.036], [5.865, 1.757, 1.291], [5.261, 7.177, 1.999], [9.017, 9.036, 9.159], [3.142, 1.453, 2.194], [6.922, 8.963, 4.693], [7.714, 3.861, 5.062], [5.333, 7.569, 9.55], [5.477, 2.656, 4.005], [5.645, 4.46, 7.376], [5.869, 6.968, 6.722], [2.351, 10.05, 6.232], [7.655, 0.755, 2.957], [4.064, 4.131, 2.35], [4.314, 8.133, 4.666], [9.892, 2.593, 1.227], [0.015, 0.069, 1.767], [3.999, 3.682, 9.374], [8.193, 1.146, 10.05], [2.097, 1.895, 4.968], [2.757, 6.826, 9.612], [5.36, 5.176, 4.827], [0.241, 7.05, 0.187]], "Si": [[6.4, 3.976, 4.143], [7.597, 4.988, 1.404], [2.405, 3.837, 9.616], [8.507, 2.778, 5.971], [3.705, 8.147, 9.685], [7.604, 9.725, 9.502], [1.212, 6.994, 9.049], [1.163, 3.254, 4.733], [0.4, 3.977, 1.73], [0.456, 9.167, 2.936], [6.376, 0.862, 7.058], [0.177, 9.76, 8.422], [4.82, 3.197, 7.985], [3.406, 9.947, 2.137], [5.369, 9.391, 4.601], [6.279, 7.652, 0.884], [6.389, 0.329, 2.064], [9.8, 1.136, 0.623], [0.517, 4.177, 7.542], [1.933, 5.886, 6.393], [2.833, 7.678, 4.115], [9.315, 6.78, 1.378], [5.099, 5.619, 6.411], [2.395, 8.595, 6.948], [2.581, 4.806, 2.503]]}}, "run_times": ["a learned potential's quench at 7 K/ps in LAMMPS, 4 melts to a run, 4 runs (397 to 402 atoms): 4,134 to 4,312 s each on 4 vCPUs (AMD EPYC).", "a learned potential's quench of 6 small cells in LAMMPS (83 atoms): 278 s on 4 vCPUs (AMD EPYC).", "r²SCAN relaxation, 6 runs (78 to 83 atoms): 23 to 51 s each on 16 vCPUs (Intel Xeon).", "r²SCAN single point, 6 runs (78 to 83 atoms): 6 to 10 s each on 16 vCPUs (AMD EPYC, Intel Xeon).", "HSE06 single point, 6 runs (78 to 83 atoms): 15 to 32 s each on 16 vCPUs (Intel Xeon)."]}